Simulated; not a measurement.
{"formula": "CaSc3Ru2", "space_group": "P4/mmm", "property": "plasma frequency and Fermi velocity", "method": {"name": "r²SCAN", "program": "The DFT code and BoltzTraP2 26.3.1", "known_error": "In our tests on 28 metals, its plasma frequencies missed the measured ones by 13% in the median and were mostly too high, most of all in the magnets Fe and FeSn, at 1.7 and 2.6 times the measured."}, "notes": ["BoltzTraP2 interpolated the bands from 164 irreducible k-points. The sums over the Fermi surface are at 300 K, without spin–orbit coupling. The plasma frequency is Drude's, unscreened. All electrons are taken to have one mean free path λ, which isn't calculated. Correlations that make electrons heavier are left out."], "structure": {"cell": {"a": 3.263, "c": 11.961}, "sites": [["Ca", "1a", 0, 0, 0], ["Sc", "1d", 0.5, 0.5, 0.5], ["Sc", "2h", 0.5, 0.5, 0.2445], ["Ru", "2g", 0, 0, 0.3623]], "relaxed_in": "r²SCAN", "starting_structure": "a guess, made by putting other elements into another crystal's structure, and relaxing or resizing it with learned potentials"}, "values": {"plasma_frequency_eV": 3.78, "rms_fermi_velocity_1e5_m_per_s": 4.64, "resistivity_times_mean_free_path_1e-16_ohm_m2": 17.8, "lowest_plasma_frequency_eV": 3.34, "highest_plasma_frequency_eV": 4.53, "resistivity_times_mean_free_path_along_best_axis_1e-16_ohm_m2": 13.6, "resistivity_times_mean_free_path_along_worst_axis_1e-16_ohm_m2": 21.0}, "ground_state": {"method": "r²SCAN", "program": "dft", "energy_above_hull_meV_per_atom": 62, "magnetic_order": "none"}, "notes_on_the_results": {"notes": ["The plasma frequency is 3.34 eV in the ab plane and 4.53 along c, with a root mean square of 3.78. On their own k-mesh, these sums have 0.54 states per eV and atom at the Fermi level.", "The resistivity times λ is 21.0 × 10⁻¹⁶ Ω m² in the ab plane and 13.6 along c, with a harmonic mean of 17.8."]}, "run_times": {"this_property": ["r²SCAN single point with band energies, 2 runs (6 atoms, 392 k-points): 15 s (bands at 72 k-points) and 18 s (bands at 164 k-points) on 4 vCPUs (AMD EPYC).", "r²SCAN single point with band energies (6 atoms, 392 k-points, bands at 320 k-points): 11 s on 16 vCPUs (AMD EPYC).", "BoltzTraP2, band interpolation and Boltzmann transport, 2 runs (6 atoms, 6 bands): 6 s (72 irreducible k-points) and 6 s (164 irreducible k-points) on 4 vCPUs (AMD EPYC).", "Together these used 5.9 vCPU-minutes."]}}